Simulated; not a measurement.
{"property": "how strain changes a point defect's energies", "host": "silicon", "formula": "Si", "defect": "an interstitial Hf", "symbol": "Hf_i", "method": "Plane-wave PAW DFT, in a supercell of 256 sites with one k-point away from Γ, Gaussian smearing of 0.01 eV and no symmetry, at 0 K and without vibrations, dispersion or spin–orbit coupling. Each charge starts from its own lowest site, structure and spin, which a search of many sites, rebonded shapes and random moves had found in r²SCAN and HSE06, without strain. Other low shapes or spins were tried again here, and any that came lower was taken. HSE06 relaxed the atoms to 0.005 eV/Å without strain, and to 0.01 at each strain of the series. DD-r²SCAN and r²SCAN each moved the atoms again, without strain. Each method has its own lattice and elastic constants, and its cutoff's middle is 390 eV in HSE06, 450 eV in DD-r²SCAN and 450 eV in r²SCAN. DD-r²SCAN is a dielectric-dependent global hybrid on r²SCAN, whose 8.5% of exact exchange is the inverse of r²SCAN's optical permittivity. G₀W₀ gives only the slope of the host's gap, on r²SCAN's orbitals and lattice and among 6×6×6 k-points, and warned that its gap or screening isn't converged. Each relaxed cell was searched for lower electronic states, with an open shell's net spin held. A strained one starts from the unstrained structure and magnetic order, so another form may come lower under strain. Dipoles come from the stress less the perfect supercell's, averaged over the defect's own symmetry. Charged formation energies have Kumagai and Oba's correction, with r²SCAN's static permittivity and its slope in the strain. Their dipoles take the band edge's own slope, in place of the program's estimated offset.", "known_error": "Against measurements, and as a share of their mean size, HSE06 missed the volumes of 12 dopants in Si, Ge, GaAs and diamond by 20% on average, the pressure shifts of 16 levels in Si, Ge, GaAs and InP by 19%, and the traceless dipoles of 6 defects in Si and diamond by 26%, with every clear sign right. Most of those levels' shifts are largely the band's own. No other host was checked, and so no oxide or nitride.", "definitions": "Strain and stress are positive in tension. The conventional cell's a lies along x and its b in the plane of x and y, and tensors are listed as xx, yy, zz, yz, xz and xy. The elastic dipole is minus the formation energy's slope in the strain, with the atoms' chemical potentials fixed. The relaxation volume is that energy's slope in the pressure, where 1 Å³ is 6.24 meV/GPa. It's the crystal's change of volume at a fixed number of sites. An atom's listed neighbours are only its nearest, and may leave out bonds that are over about a tenth longer. A charged defect's values depend on where its electrons go, and have the Fermi level tied to the valence band's top unless they name the conduction band. Where a strain splits either edge, dipoles and slopes take its mean, while the series takes the highest valence state and the lowest conduction one. Under biaxial strain the crystal is a film on the named plane with a free face, and under uniaxial stress a bar along the named direction with free sides, both by linear elasticity. Slopes are for the printed orientation under each equivalent plane or direction. The series takes at each sign the one that lowers the energy most, as if the defect could turn. Each charge is oriented and turned by itself, so the difference of two charges' printed slopes needn't be a level's.", "notes": ["At the charge +2: Another spin lay close in the search, so the spin is uncertain.", "At the charge +1: Another spin lay close in the search, so the spin is uncertain.", "At the charge 0: Another spin lay close in the search, so the spin is uncertain."], "host_crystal": {"space_group": "Fd-3m", "a_b_c_Å": {"HSE06": [5.439, 5.439, 5.439], "DD-r²SCAN": [5.438, 5.438, 5.438], "r²SCAN": [5.444, 5.444, 5.444]}, "volume_per_atom_Å3": {"HSE06": 20.11, "DD-r²SCAN": 20.1, "r²SCAN": 20.17}, "bulk_modulus_GPa": {"HSE06": 98, "DD-r²SCAN": 99, "r²SCAN": 97}, "elastic_constants_in_HSE06_GPa": {"C11": 169, "C12": 63, "C44": 81}, "band_gap_eV": {"HSE06": 1.14, "DD-r²SCAN": 1.13, "r²SCAN": 0.77}, "gap_under_pressure_meV_per_GPa": {"HSE06": -17.8, "DD-r²SCAN": -17.0, "r²SCAN": -17.7, "G₀W₀": -15.4}, "dipole_to_add_per_unit_charge_for_the_conduction_band_in_HSE06_eV": [-1.7, -1.7, -1.7, 0.0, 0.0, 0.0]}, "states": [{"charge": 2, "net_spin_μB": 2, "structure_in_HSE06": {"point_group_within_0.04_Å": "3m", "in_words": "One Hf lies between the sites, with 4 Si at 2.52 to 2.56 Å and 6 Si at 2.77 to 2.84 Å. The largest moments, in μB, are 0.61 on Hf, 0.10 on Si, 0.10 on Si and 0.10 on Si.", "nearest_atoms_Å": ["Hf 0.00 0.00 0.00", "Si -1.48 -1.40 -1.48", "Si 1.40 1.48 -1.48", "Si -1.48 1.48 1.40", "Si 1.48 -1.48 1.48", "Si 0.02 -0.02 2.77", "Si 0.02 -2.77 0.02", "Si 2.77 -0.02 0.02", "Si -2.84 0.01 -0.01", "Si -0.01 2.84 -0.01", "Si -0.01 0.01 -2.84"]}, "Bader_charges_and_volumes_in_HSE06": "Hf +1.33 e and 14.6 Å³", "elastic_dipole_eV": {"HSE06": [10.0, 10.0, 10.0, -0.6, 0.6, -0.6], "DD-r²SCAN": [10.1, 10.1, 10.1, -0.6, 0.6, -0.6], "r²SCAN": [9.8, 9.8, 9.8, -0.5, 0.5, -0.5]}, "relaxation_volume_Å3": {"HSE06": 16.4, "DD-r²SCAN": 16.3, "r²SCAN": 16.2}, "relaxation_volume_with_the_Fermi_level_at_the_conduction_band_Å3": {"HSE06": 10.7, "DD-r²SCAN": 10.8, "r²SCAN": 10.5}, "slopes_of_the_formation_energy": {"meV_per_%_of_biaxial_strain": {"(0 0 1), (0 1 0), (1 0 0)": {"HSE06": -126, "DD-r²SCAN": -127, "r²SCAN": -124}}, "meV_per_%_of_strain_under_uniaxial_stress": {"[1 1 0], [1 0 -1], [0 1 1]": {"HSE06": -53, "DD-r²SCAN": -53, "r²SCAN": -52}, "[1 -1 0], [1 0 1], [0 1 -1]": {"HSE06": -65, "DD-r²SCAN": -66, "r²SCAN": -64}}}}, {"charge": 1, "net_spin_μB": 3, "structure_in_HSE06": {"point_group_within_0.04_Å": "-43m", "in_words": "One Hf lies between the sites, with 4 Si at 2.52 Å and 6 Si at 2.80 Å. The largest moments, in μB, are 0.84 on Hf, 0.13 on Si, 0.13 on Si and 0.13 on Si.", "nearest_atoms_Å": ["Hf 0.00 0.00 0.00", "Si -1.45 -1.45 -1.45", "Si 1.45 -1.45 1.45", "Si 1.45 1.45 -1.45", "Si -1.45 1.45 1.45", "Si -2.80 0.00 0.00", "Si 0.00 0.00 2.80", "Si 0.00 -2.80 0.00", "Si 0.00 0.00 -2.80", "Si 2.80 0.00 0.00", "Si 0.00 2.80 0.00"]}, "Bader_charges_and_volumes_in_HSE06": "Hf +1.22 e and 14.9 Å³", "elastic_dipole_eV": {"HSE06": [8.5, 8.5, 8.5, 0.0, 0.0, 0.0], "DD-r²SCAN": [8.6, 8.6, 8.6, 0.0, 0.0, 0.0], "r²SCAN": [8.4, 8.4, 8.4, 0.0, 0.0, 0.0]}, "relaxation_volume_Å3": {"HSE06": 14.0, "DD-r²SCAN": 14.0, "r²SCAN": 13.8}, "relaxation_volume_with_the_Fermi_level_at_the_conduction_band_Å3": {"HSE06": 11.1, "DD-r²SCAN": 11.3, "r²SCAN": 11.0}, "slopes_of_the_formation_energy": {"meV_per_%_of_biaxial_strain": {"(0 0 1), (0 1 0), (1 0 0)": {"HSE06": -108, "DD-r²SCAN": -109, "r²SCAN": -106}}, "meV_per_%_of_strain_under_uniaxial_stress": {"[1 1 0], [1 -1 0], [1 0 -1], [0 1 1], [1 0 1], [0 1 -1]": {"HSE06": -50, "DD-r²SCAN": -51, "r²SCAN": -50}}}}, {"charge": 0, "net_spin_μB": 2, "structure_in_HSE06": {"point_group_within_0.04_Å": "3m", "in_words": "One Hf lies between the sites, with 4 Si at 2.47 to 2.52 Å and 6 Si at 2.77 to 2.82 Å. The largest moments, in μB, are 0.53 on Hf, 0.11 on Si, 0.11 on Si and 0.11 on Si.", "nearest_atoms_Å": ["Hf 0.00 0.00 0.00", "Si 1.43 1.43 -1.43", "Si -1.44 -1.44 -1.48", "Si 1.48 -1.44 1.44", "Si -1.44 1.48 1.44", "Si -0.01 -0.01 2.77", "Si -0.01 -2.77 0.01", "Si -2.77 -0.01 0.01", "Si -0.03 -0.03 -2.82", "Si 2.82 -0.03 0.03", "Si -0.03 2.82 0.03"]}, "Bader_charges_and_volumes_in_HSE06": "Hf +1.16 e and 15.1 Å³", "elastic_dipole_eV": {"HSE06": [6.9, 6.9, 6.9, 0.1, 0.1, -0.1], "DD-r²SCAN": [7.0, 7.0, 7.0, 0.1, 0.1, -0.1], "r²SCAN": [6.7, 6.7, 6.7, 0.1, 0.1, -0.1]}, "relaxation_volume_Å3": {"HSE06": 11.3, "DD-r²SCAN": 11.3, "r²SCAN": 11.1}, "slopes_of_the_formation_energy": {"meV_per_%_of_biaxial_strain": {"(0 0 1), (0 1 0), (1 0 0)": {"HSE06": -87, "DD-r²SCAN": -89, "r²SCAN": -85}}, "meV_per_%_of_strain_under_uniaxial_stress": {"[1 1 0], [1 0 -1], [0 1 -1]": {"HSE06": -39, "DD-r²SCAN": -40, "r²SCAN": -39}, "[1 -1 0], [0 1 1], [1 0 1]": {"HSE06": -42, "DD-r²SCAN": -43, "r²SCAN": -41}}}}], "levels": [{"transition": "(+2/+1)", "above_the_valence_band_eV": {"HSE06": 0.34, "DD-r²SCAN": 0.28, "r²SCAN": 0.09}, "growth_of_its_distance_from_the_valence_band_meV_per_GPa": {"HSE06": -15, "DD-r²SCAN": -14, "r²SCAN": -15}, "growth_of_its_distance_from_the_conduction_band_meV_per_GPa": {"HSE06": -3, "DD-r²SCAN": -3, "r²SCAN": -3}}, {"transition": "(+1/0)", "above_the_valence_band_eV": {"HSE06": 0.87, "DD-r²SCAN": 0.82, "r²SCAN": 0.57}, "growth_of_its_distance_from_the_valence_band_meV_per_GPa": {"HSE06": -17, "DD-r²SCAN": -17, "r²SCAN": -17}, "growth_of_its_distance_from_the_conduction_band_meV_per_GPa": {"HSE06": -1, "DD-r²SCAN": 0, "r²SCAN": -1}}], "agreement_of_the_methods": "Each of the defect's volumes and slopes has 3 methods. Of the 15 that aren't close to zero, they agree on every sign, and their range is a median 3% of the largest size. They agree on the order of the charges' volumes.", "series_in_HSE06": {"hydrostatic_pressure": {"volume_change_%": [-1.5, 0.0, 1.5], "pressure_GPa": [1.52, 0.0, -1.42], "band_gap_eV": [1.109, 1.136, 1.162], "charge_+2": {"change_in_formation_energy_meV": [154, 0, -147], "the_same_at_the_conduction_band_meV": [100, 0, -95], "mean_distance_from_Hf_to_its_7_nearest_Si_Å": [2.621, 2.632, 2.643]}, "charge_+1": {"change_in_formation_energy_meV": [132, 0, -125], "the_same_at_the_conduction_band_meV": [105, 0, -99], "mean_distance_from_Hf_to_its_10_nearest_Si_Å": [2.674, 2.686, 2.698]}, "charge_0": {"change_in_formation_energy_meV": [106, 0, -101], "mean_distance_from_Hf_to_its_4_nearest_Si_Å": [2.5, 2.508, 2.516]}, "(+2/+1)_above_the_valence_band_eV": [0.319, 0.341, 0.362], "(+1/0)_above_the_valence_band_eV": [0.846, 0.872, 0.897]}, "biaxial_strain_on_(0 0 1)_unless_another_is_named": {"strain_%": [-2.0, -1.0, 0.0, 1.0, 2.0], "stress_GPa": [-3.92, -1.9, 0.0, 1.8, 3.49], "volume_change_per_unit_strain": 1.26, "band_gap_eV": [0.89, 1.015, 1.136, 0.965, 0.799], "rise_of_the_valence_top_beyond_its_mean_slope_meV": [97, 46, 0, 86, 169], "what_spin–orbit_coupling_would_add_to_that_rise_meV": [0, 0, 0, -14, -16], "charge_+2": {"change_in_formation_energy_meV": [422, 212, 0, 41, 72], "the_same_at_the_conduction_band_meV": [-70, -30, 0, -301, -603], "mean_distance_from_Hf_to_its_7_nearest_Si_Å": [2.62, 2.625, 2.632, 2.644, 2.658]}, "charge_+1": {"change_in_formation_energy_meV": [321, 156, 0, -19, -36], "the_same_at_the_conduction_band_meV": [75, 35, 0, -190, -373], "mean_distance_from_Hf_to_its_10_nearest_Si_Å": [2.666, 2.676, 2.686, 2.696, 2.706]}, "charge_0": {"change_in_formation_energy_meV": [134, 69, 0, -104, -235], "mean_distance_from_Hf_to_its_4_nearest_Si_Å": [2.496, 2.502, 2.508, 2.514, 2.521]}, "(+2/+1)_above_the_valence_band_eV": [0.24, 0.284, 0.341, 0.281, 0.234], "(+1/0)_above_the_valence_band_eV": [0.684, 0.786, 0.872, 0.787, 0.672]}, "uniaxial_stress_along_[1 1 0]_unless_another_is_named": {"strain_%": [-1.0, 0.0, 1.0], "stress_GPa": [-1.76, 0.0, 1.7], "volume_change_per_unit_strain": 0.59, "band_gap_eV": [1.027, 1.136, 1.048], "rise_of_the_valence_top_beyond_its_mean_slope_meV": [74, 0, 40], "what_spin–orbit_coupling_would_add_to_that_rise_meV": [-13, 0, -5], "charge_+2": {"direction": ["[1 1 0]", null, "[1 -1 0]"], "change_in_formation_energy_meV": [199, 0, 10], "the_same_at_the_conduction_band_meV": [-19, 0, -166], "mean_distance_from_Hf_to_its_7_nearest_Si_Å": [2.627, 2.632, 2.636]}, "charge_+1": {"change_in_formation_energy_meV": [122, 0, -13], "the_same_at_the_conduction_band_meV": [13, 0, -101], "mean_distance_from_Hf_to_its_10_nearest_Si_Å": [2.681, 2.686, 2.691]}, "charge_0": {"direction": ["[1 1 0]", null, "[1 -1 0]"], "change_in_formation_energy_meV": [29, 0, -52], "mean_distance_from_Hf_to_its_4_nearest_Si_Å": [2.506, 2.508, 2.512]}, "(+2/+1)_above_the_valence_band_eV": [0.264, 0.341, 0.318], "(+1/0)_above_the_valence_band_eV": [0.779, 0.872, 0.833]}}, "run_times": ["r²SCAN relaxation and search for lower states of the perfect supercell, in the DFT code (256 atoms): 158 s on 16 vCPUs (AMD EPYC).", "r²SCAN relaxation, in the DFT code, 6 runs (257 atoms): 181 to 423 s each on 8 vCPUs (AMD EPYC).", "HSE06 relaxation and search for lower states of the perfect supercell, in the DFT code (256 atoms): 30 s on one H200.", "HSE06 relaxation, in the DFT code, 6 runs (257 atoms): 16 to 26 s each on one H200.", "HSE06 relaxation and search for lower states, in the DFT code, 3 runs (257 atoms): 39 to 53 s each on one H200.", "HSE06 relaxations and searches for lower states under strain of the perfect supercell, in the DFT code, 2 runs (256 atoms): 59 to 105 s each on one H100.", "HSE06 relaxations and searches for lower states under strain of the perfect supercell, in the DFT code, 2 runs (256 atoms): 61 to 65 s each on one H200.", "HSE06 relaxations and searches for lower states under strain, in the DFT code, 3 runs (257 atoms): 246 to 339 s each on one H200.", "DD-r²SCAN relaxation and search for lower states of the perfect supercell, in the DFT code (256 atoms): 47 s on one H200.", "DD-r²SCAN relaxation and search for lower states, in the DFT code, 3 runs (257 atoms): 56 to 74 s each on one H200.", "r²SCAN relaxation and search for lower states, in the DFT code, 3 runs (257 atoms): 326 to 400 s each on 16 vCPUs (AMD EPYC)."]}